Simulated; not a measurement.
{"series": "Adsorption of Si2H6 on α-Al₂O₃(0001)", "what_changes": "how the surface is ended", "about": "These values are gathered from the members' own records, and the series may have further members that aren't given here. A pair of members is compared in the methods that have both. The methods disagree on it if two put it in opposite orders, each by more than any stated margin, and it's otherwise too close to tell if one is within that margin. Signs are counted likewise. A percentage is null where the mean size is within the margin. Agreement between methods doesn't show that they're right.", "quantities": [{"quantity": "adsorption energy, in eV", "methods_and_checks": ["Plane-wave PAW DFT, with one adsorbate in a periodic slab's cell. A learned potential proposed the poses, r²SCAN+rVV10 relaxed the best, and the other functionals took its lowest structure, which they relaxed again on metals and left as it was elsewhere, so another form may be lower in them. Each value is for the lowest structure found in which the adsorbate stays whole, counted from the clean slab and the free adsorbate, and is negative for binding. A member that reacted in every start, or in effect in its lowest structure, is missing. Reactions weren't searched for and no barrier was calculated, so a member with no remark on a lower product may be only metastable too. Members can also differ in their cell, as each one's coverage shows, and unlike surfaces in their slab's thickness and in how fully they're ended."], "members": [{"member": "bare α-Al₂O₃(0001)", "note": "0.7 per nm²; H partly bonded to the surface's Al at 1.95 Å; the search also met a lower product of a reaction, at -1.44 eV in r²SCAN+rVV10; its class is unchecked against measurements", "r²SCAN+rVV10": -0.81, "rev-vdW-DF2": -0.72, "RPBE-D3": -0.73, "HSE06-D3": -0.98, "ωB97M-V": -0.81}, {"member": "fluorinated α-Al₂O₃(0001), with 15.3 bridging F per nm²", "note": "0.7 per nm²; no bond to the surface; its class is unchecked against measurements", "r²SCAN+rVV10": -0.21, "rev-vdW-DF2": -0.21, "RPBE-D3": -0.25, "HSE06-D3": -0.34, "ωB97M-V": -0.25}, {"member": "hydroxylated α-Al₂O₃(0001), with 15.3 bridging OH per nm²", "note": "0.7 per nm²; no bond to the surface; its class is unchecked against measurements", "r²SCAN+rVV10": -0.39, "rev-vdW-DF2": -0.36, "RPBE-D3": -0.42, "HSE06-D3": -0.5, "ωB97M-V": -0.44}], "agreement": {"margin": 0.05, "all methods": {"on_each_member's_sign": {"agree": 3, "disagree": 0}, "on_each_pair's_order": {"agree": 3, "disagree": 0}}, "rev-vdW-DF2 against r²SCAN+rVV10": {"on_each_member's_sign": {"agree": 3, "disagree": 0}, "on_each_pair's_order": {"agree": 3, "disagree": 0}, "mean_difference": 0.04, "mean_absolute_difference_as_percent_of_the_mean_size": 8.5, "mean_absolute_difference_in_changes_between_members_as_percent_of_their_mean_size": 15.0}, "RPBE-D3 against r²SCAN+rVV10": {"on_each_member's_sign": {"agree": 3, "disagree": 0}, "on_each_pair's_order": {"agree": 3, "disagree": 0}, "mean_difference": 0.00333, "mean_absolute_difference_as_percent_of_the_mean_size": 10.6, "mean_absolute_difference_in_changes_between_members_as_percent_of_their_mean_size": 20.0}, "HSE06-D3 against r²SCAN+rVV10": {"on_each_member's_sign": {"agree": 3, "disagree": 0}, "on_each_pair's_order": {"agree": 3, "disagree": 0}, "mean_difference": -0.137, "mean_absolute_difference_as_percent_of_the_mean_size": 29.1, "mean_absolute_difference_in_changes_between_members_as_percent_of_their_mean_size": 10.0}, "ωB97M-V against r²SCAN+rVV10": {"on_each_member's_sign": {"agree": 3, "disagree": 0}, "on_each_pair's_order": {"agree": 3, "disagree": 0}, "mean_difference": -0.03, "mean_absolute_difference_as_percent_of_the_mean_size": 6.4, "mean_absolute_difference_in_changes_between_members_as_percent_of_their_mean_size": 8.3}}}]}